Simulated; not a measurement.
{"material": "P-3m1 La₂O₂Se(01-11) on P4/nmm PbBrF(001)", "family": "junctions of semiconductors and insulators", "design": {"substrate": "PbBrF", "film": "La2O2Se", "fit": 1}, "method": "One abrupt interface between two stoichiometric slabs in vacuum, at 0 K, with the film strained to the substrate. Indices are on the axes of each space group's standard setting. Each crystal was relaxed beforehand in r²SCAN+rVV10 in VASP. The learned potential PET-MAD ranked its faces and endings, and with D3 chose the arrangement, and but for magnetic metals and some other magnets set the film's thinning and inner displacements and each slab's far face, which DFT holds as they are. r²SCAN+rVV10 in our DFT code (PAW, 480 eV, dipole correction) relaxed up to 6 Å on each side of the interface, and the same atoms of each slab alone, for up to three pairs of endings. The values are those of the pair with the highest work of separation less the cost of its two cuts, which is the potential's less what the bare slabs gain in DFT. Band edges are those of the unstrained bulk crystals in HSE06, plus any spin–orbit shift, lined up by the atoms' potentials in each slab's middle, and followed to the interface along any field there. The spin–orbit shifts of PbBrF are HSE06's own, on that build. They're how far the whole zone's edges move, against the mean potential, when the coupling is turned on. The spin–orbit shifts of La₂O₂Se are from r²SCAN in VASP.", "check_against_measurements": {"summary": "The valence offsets were compared with published measurements on 103 pairs, whatever face was measured, and the conduction offsets on 40, many of them derived from measured gaps. They were 0.91 and 0.93 eV off (root mean square). Half of the valence offsets were within 0.38 eV, but 19 missed by over 1 eV, and the worst by 3.9 eV. Sorted afterwards, those with a face that is said to be made neutral by a partly filled plane, or with a warning of a field, did no better than predicting no change, and those with a gap of over 6 eV were about 1.2 eV off. The work and the dipole are unchecked. About a fifth of the library was added after this comparison: most of its magnets, ordered alloys and semimetals, every crystal of over 24 atoms, and those with Pr, Nd or a noble gas.", "properties": {"valence offset": {"bar": "missed, with a mean error in a change of 0.92 eV, against a bar of 0.35 and 1.76 for predicting no change", "least_change_taken_as_resolved": "0.95 eV"}, "conduction offset": {"bar": "missed, with a mean error in a change of 0.70 eV, against a bar of 0.35 and 1.42 for predicting no change", "least_change_taken_as_resolved": "0.95 eV"}}}, "warnings": ["Nothing tests how far the two crystals would react in time, or whether this interface could be grown. Other faces, endings or oxygen contents can give very different values."], "caution": "Some of these results are doubtful; see the notes after them.", "substrate": {"formula": "PbBrF", "space_group": "P4/nmm", "lattice_lengths_A": [4.174, 4.174, 7.55], "face": "(001)", "cells_in_the_ending": 1, "outer_planes_before_relaxing": "Br, Pb at 1.2 Å, F₂ at 2.6 Å", "on_the_relaxed_bare_face": "each element's outermost atom lies at a depth of 0.0 Å for Br, 1.3 Å for Pb and 2.7 Å for F", "hse06_gap_eV": 3.18, "r2scan_rvv10_gap_without_spin_orbit_coupling_eV": 2.93, "spin_orbit_coupling_included": true, "bare_ionisation_energy_eV": 7.61, "bare_electron_affinity_eV": 4.43}, "film": {"formula": "La2O2Se", "space_group": "P-3m1", "lattice_lengths_A": [4.074, 4.074, 7.153], "face": "(01-11)", "cells_in_the_ending": 1, "outer_planes_before_relaxing": "O, La₂Se at 0.9 Å, O at 1.8 Å", "on_the_relaxed_bare_face": "each element's outermost atom lies at a depth of 0.0 Å for O, 0.4 Å for Se and 0.4 Å for La", "note": "The lattice lengths are the unstrained crystal's, and the bare levels the strained film's.", "hse06_gap_eV": 3.26, "r2scan_rvv10_gap_without_spin_orbit_coupling_eV": 2.71, "spin_orbit_coupling_included": true, "bare_ionisation_energy_eV": 5.13, "bare_electron_affinity_eV": 1.87}, "fit": "2 cells of La₂O₂Se(01-11) on 4 of PbBrF(001), with [2-1-10] along [100], in 69.7 Å² and 132 atoms; the film is strained by +4.7% and +2.5% in the plane and −2.0% along its normal", "values": {"valence_offset_eV": 1.3, "conduction_offset_eV": 1.38, "work_of_separation_J_per_m2": 0.51, "shortest_distance_across_A": 2.82, "interface_dipole_eV": -1.18, "alignment": "staggered (type II), with the lower conduction edge in PbBrF and the higher valence edge in La₂O₂Se"}, "standard_errors": {}, "definitions": {"valence_offset_eV": "The film's valence edge less the substrate's.", "conduction_offset_eV": "The film's conduction edge less the substrate's.", "work_of_separation_J_per_m2": "The energy to part the interface into two relaxed slabs, with the film still strained.", "shortest_distance_across_A": "The shortest distance between an atom of the substrate and one of the film.", "interface_dipole_eV": "How far joining raises the film's levels against the substrate's, from where a common vacuum level puts them."}, "search": ["the learned potential PET-MAD, with D3's dispersion, relaxed 32 placings, and has a work of separation of 0.54 J/m² for this one", "PbBrF ends, before relaxing and in one cell of its face, in Br, Pb at 1.2 Å, F₂ at 2.6 Å", "La₂O₂Se ends, before relaxing and in one cell of its face, in O, La₂Se at 0.9 Å, O at 1.8 Å"], "other_endings": [], "bonding": "shortest distance across 2.82 Å (Se–Pb, the film's atom first); contacts within 1.17 times their covalent radii and 0.7 Å of both atoms' shortest: Se–Pb 1.4 per nm² at 2.82 Å, La–Br 5.7 per nm² at 3.16–3.39 Å", "structure": {"cell_A": [[4.174, 0.0, 0.0], [0.0, 16.697, 0.0], [0.0, 0.0, 53.76]], "symbols": "Br Pb F F Pb Br Br Pb F F Pb Br Br Pb F F Pb Br Br Pb F F Pb Br Br Pb F F Pb Br Br Pb F F Pb Br Br Pb F F Pb Br Br Pb F F Pb Br Br Pb F F Pb Br Br Pb F F Pb Br Br Pb F F Pb Br Br Pb F F Pb Br O La Se La O O La Se La O O La Se La O O La Se La O O La Se La O O La Se La O O La Se La O O La Se La O O La Se La O O La Se La O O La Se La O O La Se La O", "substrate_atoms": 72, "positions_from_the_learned_potential_A": [[2.09, 0.01, 7.07], [4.17, 2.08, 8.34], [0.0, 0.0, 9.81], [2.09, 2.09, 9.8], [2.09, 0.0, 11.26], [0.0, 2.09, 12.47], [2.09, 0.0, 14.73], [0.0, 2.09, 15.93], [0.0, 0.0, 17.38], [2.09, 2.09, 17.38], [2.09, 0.0, 18.83], [0.0, 2.09, 20.02], [2.09, 0.0, 22.28], [4.16, 2.28, 23.66], [4.13, 16.62, 24.92], [2.09, 1.98, 25.03], [2.05, 16.6, 26.17], [0.08, 1.87, 27.83], [2.09, 4.18, 7.07], [4.17, 6.26, 8.34], [0.0, 4.18, 9.81], [2.09, 6.26, 9.8], [2.09, 4.18, 11.26], [0.0, 6.26, 12.47], [2.09, 4.17, 14.73], [0.0, 6.26, 15.93], [0.0, 4.17, 17.38], [2.09, 6.26, 17.38], [2.09, 4.17, 18.83], [0.0, 6.26, 20.02], [2.09, 4.17, 22.28], [0.03, 6.1, 23.7], [0.0, 4.17, 25.06], [2.14, 6.43, 24.99], [2.25, 4.15, 27.48], [0.14, 6.38, 27.55], [2.09, 8.35, 7.07], [4.17, 10.43, 8.34], [0.0, 8.35, 9.81], [2.09, 10.44, 9.8], [2.09, 8.35, 11.26], [0.0, 10.44, 12.47], [2.09, 8.35, 14.73], [0.0, 10.44, 15.93], [0.0, 8.35, 17.38], [2.09, 10.44, 17.38], [2.09, 8.35, 18.83], [0.0, 10.44, 20.02], [2.09, 8.35, 22.28], [4.17, 10.36, 23.28], [0.04, 8.48, 24.97], [2.1, 10.45, 24.92], [2.16, 8.46, 26.27], [0.04, 10.34, 27.92], [2.09, 12.53, 7.07], [4.17, 14.6, 8.34], [0.0, 12.53, 9.81], [2.09, 14.61, 9.8], [2.09, 12.52, 11.26], [0.0, 14.61, 12.47], [2.09, 12.52, 14.73], [0.0, 14.61, 15.93], [0.0, 12.52, 17.38], [2.09, 14.61, 17.38], [2.09, 12.52, 18.83], [0.0, 14.61, 20.02], [2.09, 12.52, 22.28], [4.15, 14.67, 23.24], [4.14, 12.48, 24.95], [2.03, 14.55, 24.88], [2.05, 12.52, 26.24], [4.0, 14.57, 27.61], [2.64, 1.13, 46.69], [0.55, 2.18, 46.25], [0.55, 13.14, 46.27], [2.64, 15.65, 45.88], [0.55, 16.67, 45.14], [0.55, 2.73, 43.96], [2.64, 3.85, 43.26], [2.64, 14.7, 43.05], [0.55, 0.54, 42.86], [2.64, 1.63, 42.18], [2.64, 4.33, 40.87], [2.65, 13.79, 40.13], [0.55, 16.32, 39.98], [2.64, 2.15, 39.82], [0.55, 3.26, 39.08], [2.64, 14.31, 37.77], [0.56, 15.43, 37.03], [2.64, 1.26, 36.87], [0.55, 3.78, 36.72], [0.55, 13.25, 35.98], [0.58, 15.94, 34.7], [2.66, 0.3, 34.0], [0.54, 2.91, 33.76], [0.58, 13.69, 33.62], [2.68, 14.79, 32.97], [2.68, 0.85, 31.73], [0.58, 1.72, 30.96], [2.47, 4.33, 30.31], [2.7, 15.2, 30.63], [0.62, 16.23, 30.38], [0.55, 9.48, 46.69], [2.64, 10.53, 46.25], [2.64, 4.79, 46.27], [0.55, 7.3, 45.88], [2.64, 8.32, 45.14], [2.64, 11.08, 43.96], [0.55, 12.2, 43.26], [0.55, 6.35, 43.05], [2.64, 8.89, 42.86], [0.55, 9.98, 42.18], [0.56, 12.68, 40.87], [0.56, 5.44, 40.13], [2.64, 7.97, 39.98], [0.55, 10.5, 39.82], [2.64, 11.61, 39.08], [0.56, 5.96, 37.77], [2.65, 7.08, 37.03], [0.55, 9.61, 36.87], [2.64, 12.13, 36.72], [2.64, 4.9, 35.98], [2.62, 7.55, 34.67], [0.53, 8.7, 33.97], [2.64, 11.16, 33.82], [2.61, 5.38, 33.61], [0.52, 6.45, 32.89], [0.5, 9.26, 31.7], [2.61, 10.28, 30.91], [0.63, 12.73, 30.74], [0.48, 7.1, 30.58], [2.56, 8.05, 30.22]], "relaxed_positions_A": [[2.09, 0.01, 7.07], [4.17, 2.08, 8.34], [0.0, 0.0, 9.81], [2.09, 2.09, 9.8], [2.09, 0.0, 11.26], [0.0, 2.09, 12.47], [2.09, 0.0, 14.73], [0.0, 2.09, 15.93], [0.0, 0.0, 17.38], [2.09, 2.09, 17.38], [2.09, 0.0, 18.83], [0.0, 2.09, 20.02], [2.09, 0.0, 22.28], [4.16, 2.28, 23.68], [4.14, 16.63, 24.91], [2.09, 1.97, 25.01], [2.05, 16.6, 26.18], [0.06, 1.88, 27.78], [2.09, 4.18, 7.07], [4.17, 6.26, 8.34], [0.0, 4.18, 9.81], [2.09, 6.26, 9.8], [2.09, 4.18, 11.26], [0.0, 6.26, 12.47], [2.09, 4.17, 14.73], [0.0, 6.26, 15.93], [0.0, 4.17, 17.38], [2.09, 6.26, 17.38], [2.09, 4.17, 18.83], [0.0, 6.26, 20.02], [2.09, 4.17, 22.28], [0.04, 6.12, 23.73], [-0.0, 4.17, 25.05], [2.14, 6.44, 24.99], [2.25, 4.17, 27.46], [0.12, 6.37, 27.5], [2.09, 8.35, 7.07], [4.17, 10.43, 8.34], [0.0, 8.35, 9.81], [2.09, 10.44, 9.8], [2.09, 8.35, 11.26], [0.0, 10.44, 12.47], [2.09, 8.35, 14.73], [0.0, 10.44, 15.93], [0.0, 8.35, 17.38], [2.09, 10.44, 17.38], [2.09, 8.35, 18.83], [0.0, 10.44, 20.02], [2.09, 8.35, 22.28], [4.18, 10.36, 23.32], [0.03, 8.48, 24.97], [2.09, 10.45, 24.92], [2.16, 8.47, 26.29], [0.01, 10.37, 27.86], [2.09, 12.53, 7.07], [4.17, 14.6, 8.34], [0.0, 12.53, 9.81], [2.09, 14.61, 9.8], [2.09, 12.52, 11.26], [0.0, 14.61, 12.47], [2.09, 12.52, 14.73], [0.0, 14.61, 15.93], [0.0, 12.52, 17.38], [2.09, 14.61, 17.38], [2.09, 12.52, 18.83], [0.0, 14.61, 20.02], [2.09, 12.52, 22.28], [4.16, 14.66, 23.28], [4.13, 12.48, 24.94], [2.03, 14.56, 24.87], [2.05, 12.53, 26.23], [4.01, 14.58, 27.55], [2.64, 1.08, 46.69], [0.56, 2.13, 46.24], [0.55, 13.08, 46.26], [2.64, 15.59, 45.87], [0.56, 16.62, 45.14], [0.56, 2.68, 43.95], [2.64, 3.79, 43.26], [2.64, 14.65, 43.05], [0.55, 0.48, 42.86], [2.64, 1.58, 42.18], [2.65, 4.27, 40.87], [2.65, 13.74, 40.13], [0.55, 16.27, 39.97], [2.64, 2.09, 39.81], [0.55, 3.21, 39.08], [2.65, 14.26, 37.77], [0.56, 15.37, 37.03], [2.64, 1.21, 36.87], [0.55, 3.73, 36.71], [0.55, 13.19, 35.98], [0.58, 15.9, 34.68], [2.67, 0.29, 33.97], [0.55, 2.88, 33.74], [0.59, 13.67, 33.6], [2.68, 14.76, 32.94], [2.69, 0.86, 31.68], [0.59, 1.74, 30.92], [2.48, 4.35, 30.27], [2.72, 15.22, 30.6], [0.64, 16.26, 30.31], [0.56, 9.42, 46.69], [2.64, 10.47, 46.24], [2.64, 4.73, 46.26], [0.55, 7.24, 45.87], [2.64, 8.27, 45.14], [2.64, 11.03, 43.95], [0.56, 12.14, 43.26], [0.55, 6.3, 43.05], [2.64, 8.83, 42.86], [0.55, 9.92, 42.18], [0.56, 12.62, 40.87], [0.56, 5.39, 40.13], [2.64, 7.92, 39.97], [0.55, 10.44, 39.81], [2.64, 11.56, 39.08], [0.56, 5.91, 37.77], [2.65, 7.02, 37.03], [0.55, 9.55, 36.87], [2.64, 12.07, 36.71], [2.64, 4.84, 35.98], [2.62, 7.52, 34.66], [0.53, 8.68, 33.95], [2.64, 11.14, 33.79], [2.62, 5.36, 33.59], [0.52, 6.43, 32.86], [0.51, 9.26, 31.67], [2.62, 10.3, 30.87], [0.64, 12.74, 30.68], [0.49, 7.12, 30.54], [2.57, 8.08, 30.14]], "largest_force_eV_per_A": 0.025}, "notes_on_the_results": {"warnings": ["In the slab of La₂O₂Se, the elements' potentials have shifted from the bulk's by amounts that differ by 0.37 eV, and their mean places its edges.", "The crystals have begun to react or mix, and the values include that. These atoms have lost at least half of their shortest bonds to their own crystal, and are bonded to the other: 1 Pb of PbBrF (from F to Se).", "The comparison with measurements had no search of the whole zone, and took every spin–orbit shift from r²SCAN, so it doesn't test how the edges of PbBrF are found here."]}, "run_times": ["structure search with the learned potential PET-MAD and D3 (132 atoms): 342 s on 16 vCPUs (AMD EPYC).", "r²SCAN+rVV10 potentials and edges of a bulk crystal in our DFT code, 2 runs (5 to 6 atoms): 5 to 6 s each on 16 vCPUs (AMD EPYC).", "HSE06 band edges of a bulk crystal in our DFT code, 2 runs (5 to 6 atoms): 7 s each on 16 vCPUs (AMD EPYC).", "r²SCAN+rVV10 relaxation of a slab in our DFT code, 3 runs (60 to 132 atoms): 58 to 535 s each on 16 vCPUs (AMD EPYC).", "r²SCAN+rVV10 single point of a slab in our DFT code, 3 runs (60 to 132 atoms): 47 to 190 s each on 16 vCPUs (AMD EPYC, Intel Xeon).", "HSE06 band edges of PbBrF, at listed points and over the zone, in our DFT code (6 atoms): 11 s on 16 vCPUs (AMD EPYC).", "HSE06 band edges of PbBrF over the zone, without and with spin–orbit coupling, each started from r²SCAN, in our DFT code (6 atoms): 114 s on 16 vCPUs (Intel Xeon).", "HSE06 band edges of La₂O₂Se, at listed points and over the zone, in our DFT code (5 atoms): 19 s on 16 vCPUs (AMD EPYC)."]}